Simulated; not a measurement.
{"material": "P-31m Li₂ZrF₆(10-10) on P-3m1 La₂O₃(0001)", "family": "junctions of semiconductors and insulators", "design": {"substrate": "La2O3", "film": "Li2ZrF6", "fit": 1}, "method": "One abrupt interface between two stoichiometric slabs in vacuum, at 0 K, with the film strained to the substrate. Indices are on the axes of each space group's standard setting. Each crystal was relaxed beforehand in r²SCAN+rVV10 in VASP. The learned potential PET-MAD ranked its faces and endings, and with D3 chose the arrangement, and but for magnetic metals and some other magnets set the film's thinning and inner displacements and each slab's far face, which DFT holds as they are. r²SCAN+rVV10 in our DFT code (PAW, 480 eV, dipole correction) relaxed up to 6 Å on each side of the interface, and the same atoms of each slab alone, for up to three pairs of endings. The values are those of the pair with the highest work of separation less the cost of its two cuts, which is the potential's less what the bare slabs gain in DFT. Band edges are those of the unstrained bulk crystals in HSE06, plus any spin–orbit shift from r²SCAN in VASP, lined up by the atoms' potentials in each slab's middle, and followed to the interface along any field there.", "check_against_measurements": {"summary": "The valence offsets were compared with published measurements on 103 pairs, whatever face was measured, and the conduction offsets on 40, many of them derived from measured gaps. They were 0.91 and 0.93 eV off (root mean square). Half of the valence offsets were within 0.38 eV, but 19 missed by over 1 eV, and the worst by 3.9 eV. Sorted afterwards, those with a face that is said to be made neutral by a partly filled plane, or with a warning of a field, did no better than predicting no change, and those with a gap of over 6 eV were about 1.2 eV off. The work and the dipole are unchecked. About a fifth of the library was added after this comparison: most of its magnets, ordered alloys and semimetals, every crystal of over 24 atoms, and those with Pr, Nd or a noble gas.", "properties": {"valence offset": {"bar": "missed, with a mean error in a change of 0.92 eV, against a bar of 0.35 and 1.76 for predicting no change", "least_change_taken_as_resolved": "0.95 eV"}, "conduction offset": {"bar": "missed, with a mean error in a change of 0.70 eV, against a bar of 0.35 and 1.42 for predicting no change", "least_change_taken_as_resolved": "0.95 eV"}}}, "warnings": ["Nothing tests how far the two crystals would react in time, or whether this interface could be grown. Other faces, endings or oxygen contents can give very different values."], "substrate": {"formula": "La2O3", "space_group": "P-3m1", "lattice_lengths_A": [3.924, 3.924, 6.077], "face": "(0001)", "cells_in_the_ending": 1, "outer_planes_before_relaxing": "O, La at 0.7 Å, O at 2.1 Å", "on_the_relaxed_bare_face": "each element's outermost atom lies at a depth of 0.0 Å for O and 0.6 Å for La", "hse06_gap_eV": 5.27, "r2scan_rvv10_gap_without_spin_orbit_coupling_eV": 4.18, "spin_orbit_coupling_included": true, "bare_ionisation_energy_eV": 6.37, "bare_electron_affinity_eV": 1.09}, "film": {"formula": "Li2ZrF6", "space_group": "P-31m", "lattice_lengths_A": [4.905, 4.905, 4.611], "face": "(10-10)", "cells_in_the_ending": 1, "outer_planes_before_relaxing": "LiF₂, ZrF₂ at 1.4 Å, LiF₂ at 2.8 Å", "on_the_relaxed_bare_face": "each element's outermost atom lies at a depth of 0.0 Å for F, 0.2 Å for Li and 1.4 Å for Zr", "note": "The lattice lengths are the unstrained crystal's, and the bare levels the strained film's.", "hse06_gap_eV": 8.98, "r2scan_rvv10_gap_without_spin_orbit_coupling_eV": 7.45, "spin_orbit_coupling_included": true, "bare_ionisation_energy_eV": 10.55, "bare_electron_affinity_eV": 1.57}, "fit": "3 cells of Li₂ZrF₆(10-10) on 5 of La₂O₃(0001), with [1-213] along [1-100], in 66.7 Å² and 210 atoms; the film is strained by +2.8% and −4.4% in the plane and +1.1% along its normal", "values": {"valence_offset_eV": -4.31, "conduction_offset_eV": -0.6, "work_of_separation_J_per_m2": 0.53, "shortest_distance_across_A": 1.9, "interface_dipole_eV": -0.12, "alignment": "staggered (type II), with the lower conduction edge in Li₂ZrF₆ and the higher valence edge in La₂O₃"}, "standard_errors": {}, "definitions": {"valence_offset_eV": "The film's valence edge less the substrate's.", "conduction_offset_eV": "The film's conduction edge less the substrate's.", "work_of_separation_J_per_m2": "The energy to part the interface into two relaxed slabs, with the film still strained.", "shortest_distance_across_A": "The shortest distance between an atom of the substrate and one of the film.", "interface_dipole_eV": "How far joining raises the film's levels against the substrate's, from where a common vacuum level puts them."}, "search": ["the learned potential PET-MAD, with D3's dispersion, relaxed 32 placings, and has a work of separation of 0.81 J/m² for this one", "La₂O₃ ends, before relaxing and in one cell of its face, in O, La at 0.7 Å, O at 2.1 Å", "Li₂ZrF₆ ends, before relaxing and in one cell of its face, in LiF₂, ZrF₂ at 1.4 Å, LiF₂ at 2.8 Å"], "other_endings": [], "bonding": "shortest distance across 1.90 Å (Li–O, the film's atom first); contacts within 1.17 times their covalent radii and 0.7 Å of both atoms' shortest: Li–O 4.5 per nm² at 1.90–1.94 Å, F–La 7.5 per nm² at 2.71–2.92 Å", "structure": {"cell_A": [[0.0, 6.797, 0.0], [-9.81, -3.398, 0.0], [0.0, 0.0, 51.84]], "symbols": "O La O La O O La O La O O La O La O O La O La O O La O La O O La O La O O La O La O O La O La O O La O La O O La O La O O La O La O O La O La O O La O La O O La O La O O La O La O F F Li Zr F F Li F F F F Li Zr F F Li F F F F Li Zr F F Li F F F F Li Zr F F Li F F F F Li Zr F F Li F F F F Li Zr F F Li F F F F Li Zr F F Li F F F F Li Zr F F Li F F F F Li Zr F F Li F F F F Li Zr F F Li F F F F Li Zr F F Li F F F F Li Zr F F Li F F F F Li Zr F F Li F F F F Li Zr F F Li F F F F Li Zr F F Li F F", "substrate_atoms": 75, "positions_from_the_learned_potential_A": [[-7.85, 2.26, 6.66], [-5.89, 1.13, 7.29], [-7.85, 0.01, 8.82], [-7.85, 2.26, 10.32], [-5.88, 1.13, 10.99], [-7.85, 2.27, 12.76], [-5.89, 1.13, 13.42], [-7.85, 0.0, 14.91], [-7.85, 2.27, 16.4], [-5.89, 1.13, 17.05], [-7.98, 2.33, 18.8], [-5.88, 1.21, 19.45], [-7.51, 0.28, 20.99], [-7.8, 2.26, 22.43], [-5.82, 1.48, 23.33], [-3.93, 2.26, 6.66], [-1.96, 1.13, 7.29], [-3.92, 0.01, 8.82], [-3.93, 2.26, 10.32], [-1.96, 1.13, 10.99], [-3.92, 2.27, 12.76], [-1.96, 1.13, 13.42], [-3.92, 0.0, 14.91], [-3.92, 2.27, 16.4], [-1.96, 1.13, 17.05], [-3.8, 2.36, 18.81], [-1.97, 1.1, 19.51], [-4.15, 0.34, 20.9], [-3.9, 2.25, 22.37], [-2.26, 0.83, 23.28], [-5.89, -1.14, 6.66], [-3.93, 4.53, 7.29], [-5.88, 3.4, 8.82], [-5.89, -1.13, 10.32], [-3.92, 4.53, 10.99], [-5.89, -1.13, 12.76], [-3.92, 4.53, 13.42], [-5.89, 3.4, 14.91], [-5.89, -1.13, 16.4], [-3.92, 4.53, 17.05], [-5.9, -1.17, 18.79], [-4.02, 4.56, 19.58], [-5.95, 3.26, 20.73], [-5.88, -0.84, 22.59], [-3.91, 4.64, 22.3], [-0.0, 2.26, 6.66], [-7.85, -2.27, 7.29], [-9.81, -3.39, 8.82], [-0.0, 2.26, 10.32], [-7.85, -2.26, 10.99], [-0.0, 2.27, 12.76], [-7.85, -2.27, 13.42], [0.0, 0.0, 14.91], [-0.0, 2.27, 16.4], [-7.85, -2.27, 17.05], [-9.78, -1.18, 18.85], [-7.77, -2.27, 19.56], [-0.23, 6.57, 21.18], [-0.19, 2.0, 22.73], [-7.81, -2.17, 22.59], [-1.96, 5.66, 6.66], [-0.0, 4.53, 7.29], [-1.96, 3.4, 8.82], [-1.96, 5.66, 10.32], [-9.81, 1.13, 10.99], [-1.96, 5.66, 12.76], [-0.0, 4.53, 13.42], [-1.96, 3.4, 14.91], [-1.96, 5.66, 16.4], [-0.0, 4.53, 17.05], [-1.98, 5.6, 18.89], [-9.8, 1.08, 19.51], [-1.62, 3.1, 21.19], [-1.75, 5.44, 22.61], [-9.57, 0.89, 23.28], [-7.68, 2.95, 45.18], [-7.24, -0.19, 45.18], [-5.83, 3.07, 44.98], [-5.83, -0.32, 43.76], [-8.89, -1.71, 43.73], [-6.04, 4.46, 43.73], [-5.83, 3.08, 42.25], [-7.21, -0.01, 42.3], [-7.72, 2.76, 42.3], [-6.08, 4.46, 40.85], [-8.85, -1.7, 40.85], [-4.19, 4.78, 40.85], [-7.46, -2.02, 39.41], [-7.2, -0.01, 39.41], [-7.73, 2.77, 39.41], [-7.46, 1.38, 37.99], [-8.84, -1.71, 37.97], [-6.09, 4.47, 37.97], [-7.72, 2.77, 36.56], [-7.21, -0.01, 36.56], [-5.83, 3.08, 36.54], [-5.83, -0.32, 35.12], [-8.83, -1.71, 35.12], [-6.09, 4.46, 35.12], [-5.83, 3.08, 33.69], [-7.21, -0.01, 33.68], [-7.72, 2.77, 33.67], [-6.08, 4.47, 32.26], [-8.84, -1.71, 32.26], [-4.19, 4.78, 32.25], [-7.46, -2.02, 30.82], [-7.2, -0.01, 30.82], [-7.73, 2.77, 30.82], [-7.45, 1.38, 29.45], [-8.85, -1.72, 29.35], [-6.09, 4.47, 29.34], [-7.67, 2.75, 27.96], [-7.23, -0.04, 27.94], [-5.79, 3.0, 27.95], [-9.04, 3.18, 26.57], [-8.81, -1.65, 26.52], [-6.05, 4.31, 26.41], [-5.79, 2.48, 25.0], [-7.23, -0.29, 25.01], [-7.72, 2.7, 25.07], [-4.41, -0.45, 45.18], [-3.97, 3.2, 45.18], [-2.56, -0.33, 44.98], [-2.56, 3.08, 43.76], [-5.62, 1.69, 43.73], [-2.77, 1.06, 43.73], [-2.56, -0.32, 42.25], [-3.94, 3.39, 42.3], [-4.45, -0.63, 42.3], [-2.81, 1.06, 40.85], [-5.58, 1.69, 40.85], [-0.92, 1.38, 40.85], [-4.19, 1.38, 39.41], [-3.93, 3.39, 39.41], [-4.46, -0.63, 39.41], [-4.19, 4.78, 37.99], [-5.57, 1.69, 37.97], [-2.82, 1.07, 37.97], [-4.45, -0.63, 36.56], [-3.94, 3.39, 36.56], [-2.56, -0.32, 36.54], [-2.56, 3.08, 35.12], [-5.56, 1.69, 35.12], [-2.82, 1.07, 35.12], [-2.56, -0.32, 33.69], [-3.94, 3.39, 33.68], [-4.45, -0.63, 33.67], [-2.81, 1.07, 32.26], [-5.57, 1.69, 32.26], [-0.92, 1.38, 32.25], [-4.19, 1.38, 30.82], [-3.93, 3.39, 30.82], [-4.46, -0.63, 30.82], [-4.19, 4.77, 29.44], [-5.56, 1.67, 29.35], [-2.82, 1.07, 29.36], [-4.42, -0.72, 27.88], [-3.94, 3.43, 27.88], [-2.58, -0.26, 27.96], [-5.89, -0.49, 26.53], [-5.59, 1.52, 26.53], [-2.8, 1.15, 26.55], [-2.68, 0.19, 25.03], [-3.87, 3.07, 24.96], [-4.54, -0.58, 24.99], [-1.14, 2.95, 45.18], [-0.7, -0.19, 45.18], [-9.1, -0.33, 44.98], [-9.1, 3.08, 43.76], [-2.35, 5.09, 43.73], [-9.31, 1.06, 43.73], [-9.1, -0.32, 42.25], [-0.67, -0.01, 42.3], [-1.18, 2.76, 42.3], [-9.35, 1.06, 40.85], [-2.31, 5.09, 40.85], [-7.46, 1.38, 40.85], [-0.92, 4.78, 39.41], [-0.66, -0.01, 39.41], [-1.19, 2.77, 39.41], [-0.92, 1.38, 37.99], [-2.3, 5.09, 37.97], [-9.36, 1.07, 37.97], [-1.18, 2.77, 36.56], [-0.67, -0.01, 36.56], [-9.1, -0.32, 36.54], [-9.1, 3.08, 35.12], [-2.29, 5.09, 35.12], [-9.36, 1.07, 35.12], [-9.1, -0.32, 33.69], [-0.67, -0.01, 33.68], [-1.18, 2.77, 33.67], [-9.35, 1.07, 32.26], [-2.3, 5.09, 32.26], [-7.46, 1.38, 32.25], [-0.92, 4.78, 30.82], [-0.66, -0.01, 30.82], [-1.19, 2.77, 30.82], [-0.93, 1.39, 29.45], [-2.28, 5.08, 29.32], [-9.34, 1.07, 29.38], [-1.18, 2.8, 27.93], [-0.7, 0.02, 27.9], [-9.11, -0.28, 27.99], [-2.52, 3.17, 26.5], [-2.36, 5.15, 26.21], [-9.39, 1.16, 26.6], [-9.05, 0.37, 25.01], [-0.49, -0.09, 24.99], [-1.09, 2.84, 25.1]], "relaxed_positions_A": [[-7.85, 2.26, 6.66], [-5.89, 1.13, 7.29], [-7.85, 0.01, 8.82], [-7.85, 2.26, 10.32], [-5.88, 1.13, 10.99], [-7.85, 2.27, 12.76], [-5.89, 1.13, 13.42], [-7.85, 0.0, 14.91], [-7.85, 2.27, 16.4], [-5.89, 1.13, 17.05], [-7.93, 2.31, 18.82], [-5.89, 1.18, 19.46], [-7.6, 0.19, 20.99], [-7.81, 2.28, 22.44], [-5.83, 1.45, 23.32], [-3.93, 2.26, 6.66], [-1.96, 1.13, 7.29], [-3.92, 0.01, 8.82], [-3.93, 2.26, 10.32], [-1.96, 1.13, 10.99], [-3.92, 2.27, 12.76], [-1.96, 1.13, 13.42], [-3.92, 0.0, 14.91], [-3.92, 2.27, 16.4], [-1.96, 1.13, 17.05], [-3.84, 2.34, 18.84], [-1.97, 1.11, 19.49], [-4.12, 0.23, 20.91], [-3.91, 2.26, 22.36], [-2.2, 0.88, 23.26], [-5.89, -1.14, 6.66], [-3.93, 4.53, 7.29], [-5.88, 3.4, 8.82], [-5.89, -1.13, 10.32], [-3.92, 4.53, 10.99], [-5.89, -1.13, 12.76], [-3.92, 4.53, 13.42], [-5.89, 3.4, 14.91], [-5.89, -1.13, 16.4], [-3.92, 4.53, 17.05], [-5.89, -1.15, 18.8], [-4.01, 4.57, 19.55], [-5.94, 3.31, 20.81], [-5.88, -0.9, 22.58], [-3.92, 4.61, 22.52], [-0.0, 2.26, 6.66], [-7.85, -2.27, 7.29], [-9.81, -3.39, 8.82], [-0.0, 2.26, 10.32], [-7.85, -2.26, 10.99], [0.0, 2.27, 12.76], [-7.85, -2.27, 13.42], [0.0, 0.0, 14.91], [0.0, 2.27, 16.4], [-7.85, -2.27, 17.05], [-9.78, -1.17, 18.86], [-7.79, -2.26, 19.54], [-0.15, 6.67, 21.15], [-0.15, 2.06, 22.66], [-7.82, -2.2, 22.81], [-1.96, 5.66, 6.66], [-0.0, 4.53, 7.29], [-1.96, 3.4, 8.82], [-1.96, 5.66, 10.32], [-9.81, 1.13, 10.99], [-1.96, 5.66, 12.76], [0.0, 4.53, 13.42], [-1.96, 3.4, 14.91], [-1.96, 5.66, 16.4], [0.0, 4.53, 17.05], [-1.97, 5.62, 18.92], [-9.79, 1.08, 19.49], [-1.69, 3.17, 21.16], [-1.79, 5.49, 22.5], [-9.64, 0.95, 23.27], [-7.68, 2.93, 45.2], [-7.23, -0.21, 45.21], [-5.82, 3.06, 45.01], [-5.82, -0.34, 43.78], [-8.89, -1.73, 43.75], [-6.03, 4.44, 43.76], [-5.82, 3.06, 42.28], [-7.2, -0.03, 42.33], [-7.71, 2.75, 42.33], [-6.07, 4.44, 40.88], [-8.84, -1.72, 40.88], [-4.18, 4.76, 40.87], [-7.46, -2.04, 39.44], [-7.19, -0.03, 39.44], [-7.72, 2.75, 39.44], [-7.46, 1.36, 38.01], [-8.84, -1.72, 38.0], [-6.08, 4.45, 37.99], [-7.71, 2.75, 36.58], [-7.2, -0.03, 36.58], [-5.82, 3.06, 36.57], [-5.82, -0.34, 35.14], [-8.83, -1.73, 35.14], [-6.09, 4.45, 35.14], [-5.82, 3.06, 33.72], [-7.2, -0.03, 33.7], [-7.72, 2.75, 33.7], [-6.08, 4.45, 32.29], [-8.84, -1.73, 32.29], [-4.19, 4.76, 32.27], [-7.46, -2.04, 30.85], [-7.19, -0.03, 30.85], [-7.72, 2.75, 30.85], [-7.45, 1.36, 29.42], [-8.85, -1.73, 29.42], [-6.08, 4.45, 29.4], [-7.67, 2.74, 28.01], [-7.21, -0.05, 28.01], [-5.78, 2.98, 27.93], [-9.04, 3.16, 26.59], [-8.79, -1.67, 26.61], [-6.05, 4.31, 26.46], [-5.79, 2.42, 25.0], [-7.25, -0.26, 25.08], [-7.73, 2.64, 25.12], [-4.41, -0.47, 45.2], [-3.96, 3.19, 45.21], [-2.55, -0.34, 45.01], [-2.55, 3.06, 43.78], [-5.62, 1.67, 43.75], [-2.76, 1.04, 43.76], [-2.55, -0.34, 42.28], [-3.93, 3.37, 42.33], [-4.44, -0.65, 42.33], [-2.8, 1.04, 40.88], [-5.57, 1.68, 40.88], [-0.91, 1.36, 40.87], [-4.19, 1.36, 39.44], [-3.92, 3.37, 39.44], [-4.45, -0.65, 39.44], [-4.19, 4.76, 38.01], [-5.57, 1.67, 38.0], [-2.81, 1.06, 37.99], [-4.44, -0.65, 36.58], [-3.93, 3.37, 36.58], [-2.55, -0.34, 36.57], [-2.55, 3.06, 35.14], [-5.56, 1.67, 35.14], [-2.82, 1.05, 35.14], [-2.55, -0.34, 33.72], [-3.93, 3.37, 33.7], [-4.45, -0.64, 33.7], [-2.81, 1.05, 32.29], [-5.57, 1.67, 32.29], [-0.92, 1.36, 32.27], [-4.19, 1.36, 30.85], [-3.92, 3.37, 30.85], [-4.45, -0.65, 30.85], [-4.18, 4.75, 29.41], [-5.56, 1.67, 29.41], [-2.81, 1.04, 29.41], [-4.43, -0.72, 27.94], [-3.93, 3.39, 27.94], [-2.57, -0.31, 27.93], [-5.89, -0.49, 26.56], [-5.59, 1.52, 26.59], [-2.76, 1.11, 26.59], [-2.62, 0.21, 25.02], [-3.88, 3.0, 25.03], [-4.53, -0.55, 25.05], [-1.14, 2.93, 45.2], [-0.69, -0.21, 45.21], [-9.09, -0.34, 45.01], [-9.09, 3.06, 43.78], [-2.35, 5.07, 43.75], [-9.3, 1.04, 43.76], [-9.09, -0.34, 42.28], [-0.66, -0.03, 42.33], [-1.17, 2.75, 42.33], [-9.34, 1.04, 40.88], [-2.3, 5.07, 40.88], [-7.45, 1.36, 40.87], [-0.92, 4.76, 39.44], [-0.65, -0.03, 39.44], [-1.18, 2.75, 39.44], [-0.92, 1.36, 38.01], [-2.3, 5.07, 38.0], [-9.35, 1.06, 37.99], [-1.17, 2.75, 36.58], [-0.66, -0.03, 36.58], [-9.09, -0.34, 36.57], [-9.09, 3.06, 35.14], [-2.29, 5.07, 35.14], [-9.36, 1.05, 35.14], [-9.09, -0.34, 33.72], [-0.66, -0.03, 33.7], [-1.18, 2.75, 33.7], [-9.35, 1.05, 32.29], [-2.3, 5.07, 32.29], [-7.46, 1.36, 32.27], [-0.92, 4.76, 30.85], [-0.65, -0.03, 30.85], [-1.18, 2.75, 30.85], [-0.93, 1.37, 29.42], [-2.29, 5.07, 29.39], [-9.33, 1.05, 29.43], [-1.18, 2.77, 27.99], [-0.68, -0.01, 27.97], [-9.11, -0.29, 27.98], [-2.51, 3.13, 26.53], [-2.38, 5.12, 26.33], [-9.39, 1.14, 26.66], [-9.1, 0.4, 25.01], [-0.54, -0.11, 25.09], [-1.06, 2.83, 25.15]], "largest_force_eV_per_A": 0.066}, "run_times": ["structure search with the learned potential PET-MAD and D3 (210 atoms): 378 s on 16 vCPUs (AMD EPYC).", "r²SCAN+rVV10 potentials and edges of a bulk crystal in our DFT code, 2 runs (5 to 9 atoms): 6 s each on 16 vCPUs (AMD EPYC).", "HSE06 band edges of a bulk crystal in our DFT code, 2 runs (5 to 9 atoms): 6 to 7 s each on 16 vCPUs (AMD EPYC).", "r²SCAN+rVV10 relaxation of a slab in our DFT code, 3 runs (75 to 210 atoms): 42 to 688 s each on 16 vCPUs (AMD EPYC).", "r²SCAN+rVV10 single point of a slab in our DFT code, 3 runs (75 to 210 atoms): 17 to 163 s each on 16 vCPUs (AMD EPYC)."]}